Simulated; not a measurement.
{"material": "amorphous Si₅₉La₂₂Sr₁₉ oxide", "family": "silicate, aluminate and oxynitride glasses", "design": {"Al": 0, "Mg": 0, "Sr": 19, "La": 22, "Y": 0, "Sc": 0, "Ta": 0, "Ti": 0, "nitrogen": 0}, "nominal_atomic_percent": {"Si": 21.85, "La": 8.15, "Sr": 7.04, "O": 62.96}, "method": "One small cell of this glass, which a learned potential quenched from the melt. r²SCAN in the DFT code relaxed the atoms without spin, in a cell whose volume the potential had set, and HSE06 was run on the result. A gap lies between a cell's highest filled and lowest empty levels at Γ, so tail and defect states count. The formation energy is from the elements' crystals and O₂ and N₂ molecules, with no correction. The quench is many orders of magnitude faster than any real melt's, and the glass has no hydrogen or pores, so a deposited film may be denser or lighter. This composition may crystallise or unmix when it is really melted.", "check_against_measurements": "None of these values has been checked against measurements.", "atoms_in_the_cell": {"La": 6, "O": 49, "Si": 17, "Sr": 6}, "shows_crystalline_order": false, "formation_energy_ev_per_atom": -3.206, "r2scan_gap_ev": 4.487, "hse06_gap_ev": 5.634, "relaxation": {"converged": true, "steps": 8, "energy_change_ev": -0.132, "largest_force_left_ev_per_angstrom": 0.069}, "structure_from_the_learned_potential": {"cubic_cell_side_angstrom": 10.553, "positions_angstrom": {"La": [[0.536, 3.798, 5.706], [4.827, 9.716, 2.99], [8.502, 0.403, 0.937], [3.286, 4.937, 8.37], [6.901, 4.198, 9.805], [2.891, 1.78, 0.408]], "O": [[9.07, 7.753, 4.311], [6.712, 2.234, 8.184], [9.356, 0.618, 9.308], [0.81, 3.436, 3.494], [10.348, 7.493, 8.926], [3.542, 5.453, 0.006], [2.798, 2.589, 6.128], [6.66, 8.476, 3.76], [1.305, 3.632, 10.148], [10.207, 1.42, 2.189], [0.111, 2.56, 7.995], [10.508, 6.912, 6.321], [6.713, 0.8, 2.719], [2.565, 5.232, 5.224], [3.433, 5.645, 2.794], [5.048, 6.074, 7.278], [2.212, 7.041, 7.812], [0.534, 5.048, 8.035], [7.99, 9.806, 5.731], [6.193, 9.281, 0.761], [3.561, 7.773, 4.531], [7.476, 5.524, 8.049], [4.851, 2.542, 1.789], [4.551, 0.884, 7.363], [9.328, 8.845, 0.378], [10.038, 6.436, 0.873], [6.701, 4.997, 5.472], [2.524, 10.467, 6.117], [5.809, 5.788, 1.244], [3.939, 8.826, 9.673], [6.54, 3.221, 3.7], [3.825, 7.676, 1.44], [0.1, 0.062, 7.151], [2.314, 1.552, 2.729], [1.085, 6.832, 3.869], [4.415, 2.97, 9.144], [5.171, 0.638, 9.863], [8.348, 5.152, 3.231], [6.226, 9.141, 8.557], [3.171, 10.08, 1.232], [1.527, 0.745, 9.369], [7.141, 7.456, 6.231], [9.227, 3.973, 9.797], [7.471, 2.752, 1.133], [0.583, 9.146, 5.004], [0.564, 1.211, 4.784], [1.466, 8.228, 0.224], [4.585, 1.005, 4.803], [8.755, 3.343, 5.186]], "Si": [[7.68, 8.424, 4.993], [7.684, 4.265, 4.37], [2.983, 8.689, 0.466], [0.099, 3.802, 9.116], [4.212, 6.063, 1.341], [5.466, 9.536, 9.897], [0.058, 7.641, 4.834], [6.602, 5.982, 6.783], [2.733, 6.447, 4.142], [0.929, 10.505, 5.761], [0.179, 0.969, 8.561], [6.369, 2.341, 2.282], [5.269, 1.689, 8.598], [3.585, 1.189, 6.066], [0.821, 1.812, 3.225], [10.463, 7.729, 0.057], [0.66, 6.707, 7.795]], "Sr": [[8.518, 9.062, 8.066], [3.734, 3.383, 3.844], [7.077, 1.46, 5.677], [7.762, 7.17, 1.929], [9.983, 4.22, 1.646], [4.157, 8.394, 7.027]]}}, "structure_relaxed_by_dft": {"cubic_cell_side_angstrom": 10.553, "positions_angstrom": {"La": [[0.569, 3.789, 5.682], [4.837, 9.847, 2.926], [8.612, 0.439, 0.932], [3.242, 4.973, 8.504], [6.968, 4.078, 9.673], [2.91, 1.795, 0.404]], "O": [[9.02, 7.752, 4.337], [6.716, 2.123, 8.187], [9.382, 0.6, 9.248], [0.829, 3.429, 3.477], [10.296, 7.491, 8.942], [3.51, 5.513, 0.083], [2.819, 2.574, 6.048], [6.597, 8.508, 3.791], [1.404, 3.641, 10.059], [10.378, 1.441, 2.064], [0.131, 2.569, 7.963], [10.448, 6.955, 6.36], [6.854, 0.797, 2.716], [2.509, 5.221, 5.264], [3.362, 5.665, 2.842], [5.058, 6.032, 7.353], [2.17, 7.061, 7.835], [0.527, 5.067, 8.035], [7.987, 9.789, 5.765], [6.161, 9.296, 0.758], [3.489, 7.752, 4.61], [7.539, 5.465, 7.97], [4.905, 2.412, 1.816], [4.501, 0.889, 7.355], [9.324, 8.849, 0.415], [9.982, 6.413, 0.849], [6.633, 5.003, 5.443], [2.556, 10.462, 5.975], [5.751, 5.827, 1.382], [3.922, 8.775, 9.696], [6.576, 3.2, 3.696], [3.787, 7.73, 1.512], [0.155, 0.103, 7.097], [2.442, 1.574, 2.797], [1.017, 6.808, 3.907], [4.468, 2.988, 9.131], [5.086, 0.619, 9.851], [8.314, 5.188, 3.233], [6.195, 9.138, 8.557], [3.112, 10.107, 1.212], [1.553, 0.769, 9.34], [7.075, 7.448, 6.238], [9.292, 3.909, 9.819], [7.524, 2.769, 1.143], [0.563, 9.133, 5.004], [0.545, 1.192, 4.711], [1.442, 8.186, 0.239], [4.68, 1.015, 4.808], [8.748, 3.414, 5.21]], "Si": [[7.63, 8.421, 5.014], [7.668, 4.296, 4.37], [2.953, 8.691, 0.479], [0.141, 3.795, 9.09], [4.176, 6.118, 1.423], [5.424, 9.521, 9.893], [0.006, 7.636, 4.855], [6.58, 5.955, 6.779], [2.669, 6.443, 4.196], [0.951, 10.509, 5.695], [0.215, 0.972, 8.517], [6.439, 2.318, 2.28], [5.235, 1.658, 8.587], [3.611, 1.182, 6.014], [0.918, 1.822, 3.191], [10.431, 7.715, 0.073], [0.623, 6.726, 7.81]], "Sr": [[8.486, 9.066, 8.074], [3.856, 3.434, 3.875], [7.151, 1.458, 5.646], [7.679, 7.192, 1.936], [9.935, 4.219, 1.685], [4.126, 8.348, 7.0]]}}, "run_times": ["a learned potential's quench at 7 K/ps in LAMMPS, 4 melts to a run, 4 runs (397 to 402 atoms): 3,470 to 3,765 s each on 4 vCPUs (AMD EPYC).", "a learned potential's quench of 6 small cells in LAMMPS (81 atoms): 220 s on 4 vCPUs (AMD EPYC).", "r²SCAN relaxation, 6 runs (76 to 81 atoms): 27 to 76 s each on 16 vCPUs (AMD EPYC).", "r²SCAN single point, 6 runs (76 to 81 atoms): 6 to 21 s each on 16 vCPUs (AMD EPYC, Intel Xeon).", "HSE06 single point, 6 runs (76 to 81 atoms): 12 to 27 s each on 16 vCPUs (AMD EPYC, Intel Xeon)."]}